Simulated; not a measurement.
{"formula": "Fr2TaSCl5", "space_group": "I4mm", "property": "band gap", "method": {"name": "HSE06, without phonons or spin–orbit coupling, but for the values that name the coupling", "program": "dft", "known_error": "We have no test on such crystals, and in our tests on other compounds of early transition metals HSE06 was usually wider than the measured gap, mostly an edge of absorption, by 0.4 to 1.0 eV."}, "notes": ["The change that spin–orbit coupling makes to the gap is from HSE06 made self-consistent with it.", "Coordinates of k are in the reciprocal axes of the conventional cell.", "The remaining notes are on the crystal's structure and ground state.", "Nearly all the compounds of Fr from which the hull is built are copies of like elements' compounds, so a missing competing phase is likelier than usual."], "values": {"band_gap_eV": 3.41, "gap_type": "indirect", "valence_top_at": "Γ", "conduction_bottom_at": "zone-boundary point k = (0, 0, 1)", "least_direct_gap_eV": 3.49, "least_direct_gap_at": "Γ", "band_gap_with_spin_orbit_eV": 3.33, "least_direct_gap_with_spin_orbit_eV": 3.43}, "structure": {"cell": {"a": 7.264, "c": 10.622}, "sites": [["Fr", "4b", 0, 0.5, 0], ["Ta", "2a", 0, 0, 0.2295], ["S", "2a", 0, 0, 0.022], ["Cl", "2a", 0, 0, 0.4733], ["Cl", "8c", 0.2331, 0.2331, 0.2527]], "relaxed_in": "r²SCAN+rVV10", "starting_structure": "a guess, made by putting other elements into another crystal's structure, with its cell estimated from like compounds, by learned potentials and a fit to DFT's volumes"}, "ground_state": {"method": "r²SCAN+rVV10", "program": "dft", "energy_above_hull_meV_per_atom": 0, "band_gap_eV": 2.61, "band_gap_with_spin_orbit_eV": 2.54, "magnetic_order": "none"}, "run_times": {"this_property": ["HSE06 single point with band energies (9 atoms, 75 k-points, bands at 5 k-points): 39 s on 16 vCPUs (Intel Xeon).", "HSE06 single point (9 atoms, 16 k-points): 18 s on 16 vCPUs (Intel Xeon).", "HSE06+SOC single point (9 atoms, 16 k-points): 1.8 min on 32 vCPUs (Intel Xeon).", "Together these used 73 vCPU-minutes."]}}